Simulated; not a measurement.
{"material": "amorphous As₂₆Ge₁₅Te₅₉", "family": "chalcogenide glasses", "design": {"Ge": 15, "As": 26, "Sb": 0, "Si": 0, "Ga": 0, "chalcogens": {"Te": 100}}, "nominal_atomic_percent": {"As": 26, "Ge": 15, "Te": 59.0}, "method": "One small cell of this glass, which a learned potential quenched from the melt. r²SCAN-D3 in the DFT code relaxed the atoms without spin, in a cell whose volume the potential had set, and HSE06 was run on the result. A gap lies between a cell's highest filled and lowest empty levels at Γ. The gap without tail states leaves about four orbitals per hundred atoms out of each band. The formation energy is from the elements' crystals, with no correction. The quench is many orders of magnitude faster than any real melt's, and the glass has no hydrogen or pores, so a deposited film may be denser or lighter. This composition may crystallise or unmix when it is really melted. In tests r²SCAN-D3 lowered the potential's resting cells by 20 to 75 meV/atom, so the potential's structures are approximate.", "check_against_measurements": "None of these values has been checked against measurements.", "atoms_in_the_cell": {"As": 20, "Ge": 12, "Te": 46}, "shows_crystalline_order": false, "formation_energy_ev_per_atom": 0.081, "r2scan_gap_ev": 0.404, "r2scan_gap_without_tail_states_ev": 1.074, "hse06_gap_ev": 0.702, "hse06_gap_without_tail_states_ev": 1.42, "relaxation": {"converged": true, "steps": 20, "energy_change_ev": -2.43, "largest_force_left_ev_per_angstrom": 0.047}, "structure_from_the_learned_potential": {"cubic_cell_side_angstrom": 13.77, "positions_angstrom": {"As": [[7.183, 1.373, 0.674], [1.183, 2.833, 9.541], [7.558, 3.416, 9.174], [5.715, 5.849, 6.033], [2.437, 4.627, 12.621], [12.674, 5.86, 11.386], [2.16, 1.514, 0.265], [8.045, 5.571, 5.198], [3.585, 11.489, 8.508], [0.002, 10.422, 8.044], [3.024, 12.609, 6.309], [10.062, 9.171, 1.395], [8.746, 4.605, 1.644], [3.7, 3.47, 0.632], [7.323, 0.166, 7.063], [1.803, 4.058, 7.46], [9.079, 10.344, 11.359], [9.11, 12.724, 12.241], [12.092, 9.981, 0.063], [0.184, 2.73, 6.039]], "Ge": [[8.436, 7.813, 6.181], [9.312, 12.612, 6.374], [5.906, 6.925, 10.741], [0.582, 12.46, 6.708], [3.668, 12.125, 2.604], [1.856, 6.751, 13.756], [13.119, 9.48, 11.531], [13.55, 6.814, 1.34], [5.574, 4.31, 7.97], [6.817, 10.96, 10.5], [4.212, 10.001, 0.145], [9.125, 10.748, 4.763]], "Te": [[7.755, 6.776, 2.863], [7.098, 2.9, 2.79], [13.473, 9.266, 2.213], [11.997, 4.359, 6.756], [1.19, 1.342, 2.679], [2.197, 11.669, 0.479], [2.938, 10.603, 4.629], [9.478, 2.163, 13.325], [10.352, 11.576, 8.567], [11.341, 1.648, 1.577], [6.53, 13.318, 11.438], [5.952, 11.314, 1.602], [6.119, 10.841, 7.968], [10.151, 0.101, 10.088], [11.996, 12.542, 13.556], [13.602, 0.96, 8.031], [3.398, 1.457, 9.839], [0.318, 3.188, 13.14], [9.256, 5.444, 9.392], [6.841, 9.455, 4.86], [3.837, 0.83, 3.492], [4.876, 9.399, 11.365], [7.67, 7.847, 8.776], [6.707, 13.476, 4.595], [11.427, 6.219, 13.707], [8.591, 2.512, 6.946], [3.967, 5.659, 9.531], [9.621, 11.588, 2.326], [2.34, 9.223, 8.04], [0.072, 11.69, 10.345], [4.136, 4.58, 4.372], [10.805, 3.869, 3.186], [2.291, 6.658, 4.439], [11.297, 3.742, 10.581], [12.856, 12.298, 4.566], [6.822, 5.62, 12.838], [11.038, 0.48, 5.318], [10.737, 8.867, 5.659], [5.742, 2.941, 12.732], [1.611, 8.183, 11.597], [0.083, 6.095, 7.806], [0.157, 5.239, 3.396], [4.273, 2.1, 7.276], [3.871, 7.682, 1.348], [8.133, 8.886, 13.368], [11.543, 7.964, 10.122]]}}, "structure_relaxed_by_dft": {"cubic_cell_side_angstrom": 13.77, "positions_angstrom": {"As": [[6.906, 1.561, 0.896], [2.039, 2.119, 9.67], [7.63, 3.245, 8.659], [5.683, 6.272, 5.945], [2.424, 4.705, 12.694], [12.6, 5.565, 11.114], [1.685, 1.363, 13.354], [8.019, 5.959, 5.165], [3.589, 11.519, 8.527], [0.112, 10.265, 8.126], [3.114, 12.622, 6.329], [10.284, 9.251, 1.343], [8.563, 5.023, 1.508], [3.342, 3.02, 0.457], [7.317, 0.311, 6.52], [2.12, 3.796, 7.827], [9.053, 10.356, 11.262], [9.003, 12.728, 12.175], [12.209, 10.189, 0.08], [0.419, 2.526, 6.428]], "Ge": [[8.388, 8.105, 6.309], [9.405, 12.77, 6.259], [6.152, 6.53, 11.274], [0.727, 12.396, 6.934], [3.861, 11.981, 2.566], [1.751, 6.713, 0.163], [12.885, 9.178, 11.632], [13.494, 6.918, 1.553], [5.719, 4.537, 7.747], [6.7, 10.896, 10.68], [4.345, 9.986, 0.058], [9.291, 10.91, 4.638]], "Te": [[7.85, 7.185, 2.881], [7.04, 3.333, 2.853], [13.677, 9.452, 2.177], [12.368, 4.261, 7.056], [1.114, 0.6, 2.037], [2.442, 11.766, 0.344], [2.892, 10.616, 4.65], [9.059, 2.352, 13.277], [10.249, 11.411, 8.324], [10.87, 1.703, 1.448], [6.277, 13.09, 11.946], [6.146, 10.96, 1.661], [6.15, 11.076, 8.126], [9.888, 13.729, 9.916], [12.211, 12.686, 13.416], [13.705, 0.785, 8.404], [4.345, 1.086, 8.951], [0.099, 3.469, 13.147], [9.071, 5.272, 9.498], [6.925, 9.84, 4.964], [3.776, 0.761, 3.094], [4.897, 9.075, 11.403], [7.521, 7.745, 8.693], [6.781, 13.651, 4.01], [11.414, 6.718, 0.093], [8.559, 2.643, 6.269], [4.209, 5.234, 9.782], [9.905, 11.783, 2.302], [2.505, 9.172, 8.044], [13.638, 11.443, 10.484], [4.299, 4.939, 4.104], [10.696, 4.145, 2.895], [2.078, 6.545, 5.005], [11.134, 3.487, 10.678], [13.031, 12.419, 4.766], [5.398, 5.662, 0.018], [11.286, 0.69, 5.533], [10.772, 9.048, 5.829], [5.538, 2.789, 12.722], [1.459, 8.054, 11.69], [0.285, 5.671, 8.74], [13.629, 5.448, 3.711], [4.431, 2.514, 6.507], [3.817, 7.804, 1.439], [8.284, 8.996, 13.364], [11.294, 7.728, 10.107]]}}, "run_times": ["a learned potential's quench at 0.5 K/ps in LAMMPS, 4 melts to a run, 4 runs (400 atoms): 5,879 to 6,152 s each on 4 vCPUs (AMD EPYC).", "a learned potential's quench of 6 small cells in LAMMPS (78 atoms): 169 s on 4 vCPUs (AMD EPYC).", "r²SCAN-D3 relaxation, 6 runs (78 to 83 atoms): 156 to 1,014 s each on 16 vCPUs (Intel Xeon).", "r²SCAN-D3 single point, 6 runs (78 to 83 atoms): 14 to 27 s each on 16 vCPUs (Intel Xeon).", "HSE06 single point, 6 runs (78 to 83 atoms): 45 to 103 s each on 16 vCPUs (Intel Xeon)."]}